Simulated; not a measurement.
{"formula": "Rb3BO3", "space_group": "P2_1/c", "property": "effective masses", "method": {"name": "r²SCAN without spin–orbit coupling or phonons, as the bare bands' conductivity masses, averaged over each edge's carriers at 300 K", "program": "The DFT code and BoltzTraP2 26.3.1", "known_error": "We have no test on bands as narrow as its holes', whose masses depend strongly on the functional, and whose real carriers often hop as small polarons, while in our tests the electrons' masses of 12 semiconductors were 8% off HSE06's."}, "notes": ["A carrier's mass is the harmonic mean over directions.", "The distance to the next band is the least at one k-point, among the states within 0.1 eV of the edge.", "A density-of-states mass gives the effective density of states at 300 K, and can lie under the conductivity mass where a band isn't parabolic.", "Values are capped at 50 mₑ. A heavier mass is only rough, and the interpolation's noise can make it far too light.", "Coordinates of k are in the reciprocal axes of the conventional cell.", "The remaining notes are on the crystal's structure and ground state.", "The gap in r²SCAN is typically 20 to 30% too narrow, by our tests."], "structure": {"cell": {"a": 6.726, "b": 9.437, "c": 10.744, "beta": 127.91}, "sites": [["Rb", "4e", 0.1517, 0.2202, 0.3013], ["Rb", "4e", 0.2708, 0.6046, 0.065], ["Rb", "4e", 0.2909, 0.0027, 0.0456], ["B", "4e", 0.4118, 0.681, 0.8379], ["O", "4e", 0.2478, 0.5656, 0.7788], ["O", "4e", 0.3687, 0.7038, 0.3993], ["O", "4e", 0.3807, 0.1819, 0.6624]], "relaxed_in": "r²SCAN", "starting_structure": "a guess, made by putting other elements into another crystal's structure, and relaxing or resizing it with learned potentials"}, "values": {"electron_mass_mₑ": 0.48, "electron_masses_by_direction_mₑ": {"at 12° from a": 0.46, "across that direction": 0.49}, "electron_density_of_states_mass_mₑ": 0.47, "effective_density_of_conduction_states_at_300_K_per_cm3": 8.2e+18, "conduction_bottom_at": "Γ", "distance_to_the_next_conduction_band_eV": 1.37, "hole_mass_mₑ": 28, "hole_masses_by_direction_mₑ": {"at 13° from the normal to the bc plane": 16, "along b": 26, "at 13° from c": "over 50"}, "hole_density_of_states_mass_mₑ": 17, "effective_density_of_valence_states_at_300_K_per_cm3": 1.8e+21, "valence_top_at": "zone-boundary point k = (0.5, 0, 0)", "distance_to_the_next_valence_band_eV": 0.0}, "ground_state": {"method": "r²SCAN", "program": "dft", "energy_above_hull_meV_per_atom": 0, "magnetic_order": "none"}, "notes_on_the_results": {"notes": ["The valence band comes within 0.02 eV of its top at Γ too.", "Holes, whose edge lies at the zone-boundary point k = (0.5, 0, 0): 16.1 mₑ at 13° from the normal to the bc plane, 26.5 along b and 180 at 13° from c, with a harmonic mean of 28.4. Their band comes within 0.02 eV of that edge at Γ, where the gap counts as direct. Their density-of-states mass, with all bands and valleys, is 17.0 mₑ. At the edge's own wavevector, the next band lies 0.08 eV lower. Among the states within 0.1 eV of the edge, that vertical distance falls to zero."]}, "run_times": {"this_property": ["r²SCAN single point with band energies, 5 runs (28 atoms, 24 k-points): from 21 s (bands at 40 k-points) to 65 s (bands at 320 k-points) on 16 vCPUs (Intel Xeon), summing to 3.4 min.", "BoltzTraP2, band interpolation and Boltzmann transport (28 atoms, 5 bands, 235 irreducible k-points): 3 s on 4 vCPUs (AMD EPYC).", "Together these used 55 vCPU-minutes."]}}